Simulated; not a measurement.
{"material": "F-43m CdSe(110) on Pnma BaCl₂(100)", "family": "junctions of semiconductors and insulators", "design": {"substrate": "BaCl2", "film": "CdSe F-43m", "fit": 1}, "method": "One abrupt interface between two stoichiometric slabs in vacuum, at 0 K, with the film strained to the substrate. Indices are on the axes of each space group's standard setting. Each crystal was relaxed beforehand in r²SCAN+rVV10 in VASP. The learned potential PET-MAD ranked its faces and endings, and with D3 chose the arrangement, and but for magnetic metals and some other magnets set the film's thinning and inner displacements and each slab's far face, which DFT holds as they are. r²SCAN+rVV10 in our DFT code (PAW, 480 eV, dipole correction) relaxed up to 6 Å on each side of the interface, and the same atoms of each slab alone, for up to three pairs of endings. The values are those of the pair with the highest work of separation less the cost of its two cuts, which is the potential's less what the bare slabs gain in DFT. Band edges are those of the unstrained bulk crystals in HSE06, plus any spin–orbit shift from r²SCAN in VASP, lined up by the atoms' potentials in each slab's middle, and followed to the interface along any field there.", "check_against_measurements": {"summary": "The valence offsets were compared with published measurements on 103 pairs, whatever face was measured, and the conduction offsets on 40, many of them derived from measured gaps. They were 0.91 and 0.93 eV off (root mean square). Half of the valence offsets were within 0.38 eV, but 19 missed by over 1 eV, and the worst by 3.9 eV. Sorted afterwards, those with a face that is said to be made neutral by a partly filled plane, or with a warning of a field, did no better than predicting no change, and those with a gap of over 6 eV were about 1.2 eV off. The work and the dipole are unchecked. About a fifth of the library was added after this comparison: most of its magnets, ordered alloys and semimetals, every crystal of over 24 atoms, and those with Pr, Nd or a noble gas.", "properties": {"valence offset": {"bar": "missed, with a mean error in a change of 0.92 eV, against a bar of 0.35 and 1.76 for predicting no change", "least_change_taken_as_resolved": "0.95 eV"}, "conduction offset": {"bar": "missed, with a mean error in a change of 0.70 eV, against a bar of 0.35 and 1.42 for predicting no change", "least_change_taken_as_resolved": "0.95 eV"}}}, "known_limit": "Our DFT code often warns that a k-mesh, which is shifted off Γ, lacks the crystal's symmetry. For 107 bulk crystals with that warning, the HSE06 gaps were within 0.1 eV of VASP's. Its effect on the slabs is untested.", "warnings": ["Nothing tests how far the two crystals would react in time, or whether this interface could be grown. Other faces, endings or oxygen contents can give very different values."], "caution": "Some of these results are doubtful; see the notes after them.", "substrate": {"formula": "BaCl2", "space_group": "Pnma", "lattice_lengths_A": [7.823, 4.708, 9.422], "face": "(100)", "cells_in_the_ending": 1, "outer_planes_before_relaxing": "Cl, Cl at 0.9 Å, Ba₂ at 1.7 Å, Cl at 2.6 Å", "on_the_relaxed_bare_face": "each element's outermost atom lies at a depth of 0.0 Å for Cl and 1.2 Å for Ba", "hse06_gap_eV": 6.25, "r2scan_rvv10_gap_without_spin_orbit_coupling_eV": 5.46, "spin_orbit_coupling_included": true, "bare_ionisation_energy_eV": 8.26, "bare_electron_affinity_eV": 2.0}, "film": {"formula": "CdSe", "space_group": "F-43m", "lattice_lengths_A": [6.111, 6.111, 6.111], "face": "(110)", "cells_in_the_ending": 1, "outer_planes_before_relaxing": "CdSe, CdSe at 2.2 Å", "on_the_relaxed_bare_face": "each element's outermost atom lies at a depth of 0.0 Å for Se and 0.8 Å for Cd", "note": "The lattice lengths are the unstrained crystal's, and the bare levels the strained film's.", "hse06_gap_eV": 1.39, "r2scan_rvv10_gap_without_spin_orbit_coupling_eV": 1.01, "spin_orbit_coupling_included": true, "bare_ionisation_energy_eV": 6.19, "bare_electron_affinity_eV": 4.8}, "fit": "5 cells of CdSe(110) on 3 of BaCl₂(100), with [1-11] along [011], in 133.1 Å² and 200 atoms; the film is strained by +3.4% and −2.5% in the plane and −1.0% along its normal", "values": {"valence_offset_eV": 2.56, "conduction_offset_eV": -2.3, "work_of_separation_J_per_m2": 0.44, "shortest_distance_across_A": 2.61, "interface_dipole_eV": 0.5, "alignment": "straddling (type I), with the lower conduction edge in CdSe and the higher valence edge in CdSe"}, "standard_errors": {}, "definitions": {"valence_offset_eV": "The film's valence edge less the substrate's.", "conduction_offset_eV": "The film's conduction edge less the substrate's.", "work_of_separation_J_per_m2": "The energy to part the interface into two relaxed slabs, with the film still strained.", "shortest_distance_across_A": "The shortest distance between an atom of the substrate and one of the film.", "interface_dipole_eV": "How far joining raises the film's levels against the substrate's, from where a common vacuum level puts them."}, "search": ["the learned potential PET-MAD, with D3's dispersion, relaxed 32 placings, and has a work of separation of 0.43 J/m² for this one", "BaCl₂ ends, before relaxing and in one cell of its face, in Cl, Cl at 0.9 Å, Ba₂ at 1.7 Å, Cl at 2.6 Å", "CdSe ends, before relaxing and in one cell of its face, in CdSe, CdSe at 2.2 Å"], "other_endings": [], "bonding": "shortest distance across 2.61 Å (Cd–Cl, the film's atom first); contacts within 1.17 times their covalent radii and 0.7 Å of both atoms' shortest: Cd–Cl 3.0 per nm² at 2.61–2.79 Å, Se–Ba 3.8 per nm² at 3.28–3.77 Å", "structure": {"cell_A": [[4.708, 9.422, 0.0], [-9.415, 9.422, 0.0], [0.0, 0.0, 56.0]], "symbols": "Cl Cl Ba Ba Cl Cl Cl Cl Ba Ba Cl Cl Cl Cl Ba Ba Cl Cl Cl Cl Ba Ba Cl Cl Cl Cl Ba Ba Cl Cl Cl Cl Ba Ba Cl Cl Cl Cl Ba Ba Cl Cl Cl Cl Ba Ba Cl Cl Cl Cl Ba Ba Cl Cl Cl Cl Ba Ba Cl Cl Cl Cl Ba Ba Cl Cl Cl Cl Ba Ba Cl Cl Cl Cl Ba Ba Cl Cl Cl Cl Ba Ba Cl Cl Cl Cl Ba Ba Cl Cl Cd Se Cd Se Cd Se Cd Se Cd Se Cd Se Cd Se Cd Se Cd Se Cd Se Cd Se Cd Se Cd Se Cd Se Cd Se Cd Se Cd Se Cd Se Cd Se Cd Se Cd Se Cd Se Cd Se Cd Se Cd Se Cd Se Cd Se Cd Se Cd Se Cd Se Cd Se Cd Se Cd Se Cd Se Cd Se Cd Se Cd Se Cd Se Cd Se Cd Se Cd Se Cd Se Cd Se Cd Se Cd Se Cd Se Cd Se Cd Se Cd Se Cd Se Cd Se Cd Se Cd Se Cd Se Cd Se", "substrate_atoms": 90, "positions_from_the_learned_potential_A": [[-3.53, 12.43, 7.01], [-8.24, 8.67, 7.26], [-3.53, 15.28, 8.51], [-1.18, 10.64, 8.23], [-1.18, 13.59, 9.31], [-5.88, 7.83, 10.04], [-3.53, 11.0, 10.59], [-3.53, 14.8, 11.55], [-8.24, 8.3, 12.34], [-1.18, 13.01, 12.36], [-1.18, 10.07, 13.18], [-5.88, 6.33, 14.07], [-3.53, 12.52, 14.53], [-8.24, 8.77, 15.43], [-3.53, 15.25, 16.25], [-1.18, 10.54, 16.27], [-1.18, 13.48, 17.09], [-5.88, 7.81, 17.98], [-3.53, 11.04, 18.45], [-3.53, 14.79, 19.34], [-8.24, 8.3, 20.16], [-1.18, 13.01, 20.18], [-1.16, 10.11, 21.06], [-5.95, 6.42, 21.75], [-3.77, 12.5, 22.51], [-8.34, 8.86, 23.36], [-3.42, 15.26, 24.04], [-1.24, 10.54, 24.18], [-1.04, 13.51, 24.41], [-6.0, 7.5, 25.51], [1.18, 3.01, 7.01], [1.18, 8.67, 7.26], [1.18, 5.86, 8.51], [-5.89, 10.64, 8.23], [-5.89, 13.59, 9.31], [3.53, 7.83, 10.04], [-8.24, 11.0, 10.59], [1.18, 5.38, 11.55], [1.18, 8.3, 12.34], [-5.88, 13.01, 12.36], [-5.88, 10.07, 13.18], [-5.88, 15.75, 14.07], [1.18, 3.1, 14.53], [1.18, 8.77, 15.43], [1.18, 5.83, 16.25], [-5.88, 10.54, 16.27], [-5.88, 13.48, 17.09], [3.53, 7.81, 17.98], [-8.24, 11.04, 18.45], [1.18, 5.36, 19.34], [1.18, 8.3, 20.16], [-5.88, 13.01, 20.18], [-5.94, 10.1, 21.0], [-5.86, 15.73, 21.94], [1.28, 3.08, 22.51], [1.15, 8.7, 23.26], [1.19, 5.81, 24.07], [-5.92, 10.61, 24.14], [-5.85, 13.98, 25.51], [1.16, 10.64, 26.03], [1.18, 12.43, 7.01], [-3.53, 8.67, 7.26], [-3.53, 5.86, 8.51], [-1.18, 1.21, 8.23], [-1.18, 4.16, 9.31], [-1.17, 7.83, 10.04], [1.18, 11.0, 10.59], [-3.53, 5.38, 11.55], [-3.53, 8.3, 12.34], [-1.18, 3.59, 12.36], [3.53, 10.07, 13.18], [-1.18, 6.33, 14.07], [1.18, 12.52, 14.53], [-3.53, 8.77, 15.43], [-3.53, 5.83, 16.25], [3.53, 10.54, 16.27], [-1.18, 4.06, 17.09], [-1.18, 7.81, 17.98], [1.18, 11.04, 18.45], [-3.53, 5.36, 19.34], [-3.53, 8.3, 20.16], [-1.18, 3.59, 20.18], [3.53, 10.06, 20.99], [-1.17, 6.3, 21.97], [1.42, 12.55, 22.37], [-3.63, 8.85, 23.15], [-3.46, 5.97, 24.34], [3.4, 10.62, 24.05], [-0.95, 3.99, 25.16], [-2.35, 8.45, 26.12], [-3.74, 10.37, 48.23], [-6.2, 10.57, 48.99], [-6.83, 11.84, 46.8], [-5.66, 14.21, 46.62], [-3.54, 9.98, 44.48], [-6.14, 10.47, 44.57], [-6.82, 11.82, 42.4], [-5.65, 14.2, 42.4], [-3.52, 9.94, 40.26], [-6.12, 10.43, 40.26], [-6.82, 11.82, 38.12], [-5.65, 14.2, 38.12], [-3.52, 9.94, 35.98], [-6.12, 10.43, 35.98], [-6.82, 11.82, 33.84], [-5.65, 14.2, 33.84], [-3.55, 10.04, 31.8], [-6.16, 10.45, 31.68], [-6.84, 11.9, 29.54], [-5.6, 14.22, 29.67], [-3.56, 10.02, 27.87], [-6.09, 10.58, 27.4], [2.85, 6.6, 48.23], [0.4, 6.8, 48.99], [-0.24, 8.07, 46.8], [0.93, 10.44, 46.62], [3.05, 6.21, 44.48], [0.45, 6.7, 44.57], [-0.22, 8.05, 42.4], [0.94, 10.43, 42.4], [3.07, 6.17, 40.26], [0.47, 6.66, 40.26], [-0.22, 8.05, 38.12], [0.94, 10.43, 38.12], [3.07, 6.17, 35.98], [0.47, 6.66, 35.98], [-0.22, 8.05, 33.84], [0.94, 10.43, 33.84], [3.05, 6.25, 31.76], [0.45, 6.66, 31.66], [-0.17, 8.07, 29.44], [0.98, 10.43, 29.64], [3.08, 6.31, 27.72], [0.57, 6.75, 27.26], [0.02, 12.25, 48.23], [-2.43, 12.45, 48.99], [-3.06, 13.72, 46.8], [-6.6, 6.67, 46.62], [0.23, 11.86, 44.48], [-2.38, 12.36, 44.57], [-3.05, 13.71, 42.4], [-6.59, 6.66, 42.4], [0.25, 11.82, 40.26], [-2.35, 12.31, 40.26], [-3.05, 13.71, 38.12], [-6.59, 6.66, 38.12], [0.25, 11.82, 35.98], [-2.35, 12.31, 35.98], [-3.05, 13.71, 33.84], [-6.59, 6.66, 33.84], [0.26, 11.84, 31.75], [-2.34, 12.36, 31.69], [-3.03, 13.62, 29.45], [-1.97, 16.07, 29.63], [0.08, 12.14, 27.85], [-2.46, 12.31, 27.27], [-7.51, 8.48, 48.23], [4.16, 8.68, 48.99], [3.53, 9.95, 46.8], [-0.01, 2.9, 46.62], [-7.31, 8.09, 44.48], [4.22, 8.59, 44.57], [3.54, 9.94, 42.4], [-0.0, 2.89, 42.4], [-7.29, 8.05, 40.26], [4.24, 8.55, 40.26], [3.54, 9.94, 38.12], [-0.0, 2.89, 38.12], [-7.29, 8.05, 35.98], [4.24, 8.55, 35.98], [3.54, 9.94, 33.84], [-0.0, 2.89, 33.84], [-7.36, 8.08, 31.74], [4.19, 8.63, 31.61], [3.55, 9.85, 29.27], [-0.04, 2.86, 29.51], [-7.29, 8.29, 27.71], [-5.12, 17.98, 27.06], [-0.92, 4.71, 48.23], [-3.37, 4.91, 48.99], [-4.0, 6.18, 46.8], [-2.84, 8.56, 46.62], [-0.72, 4.32, 44.48], [-3.32, 4.82, 44.57], [-3.99, 6.17, 42.4], [-2.83, 8.55, 42.4], [-0.7, 4.29, 40.26], [-3.3, 4.78, 40.26], [-3.99, 6.17, 38.12], [-2.83, 8.55, 38.12], [-0.7, 4.29, 35.98], [-3.3, 4.78, 35.98], [-3.99, 6.17, 33.84], [-2.83, 8.55, 33.84], [-0.68, 4.26, 31.69], [-3.28, 4.77, 31.73], [-4.08, 6.26, 29.68], [-2.76, 8.52, 29.81], [-0.91, 4.68, 27.85], [-3.45, 5.0, 27.51]], "relaxed_positions_A": [[-3.53, 12.43, 7.01], [-8.24, 8.67, 7.26], [-3.53, 15.28, 8.51], [-1.18, 10.64, 8.23], [-1.18, 13.59, 9.31], [-5.88, 7.83, 10.04], [-3.53, 11.0, 10.59], [-3.53, 14.8, 11.55], [-8.24, 8.3, 12.34], [-1.18, 13.01, 12.36], [-1.18, 10.07, 13.18], [-5.88, 6.33, 14.07], [-3.53, 12.52, 14.53], [-8.24, 8.77, 15.43], [-3.53, 15.25, 16.25], [-1.18, 10.54, 16.27], [-1.18, 13.48, 17.09], [-5.88, 7.81, 17.98], [-3.53, 11.04, 18.45], [-3.53, 14.79, 19.34], [-8.24, 8.3, 20.16], [-1.18, 13.01, 20.18], [-1.16, 10.1, 21.05], [-5.95, 6.44, 21.74], [-3.77, 12.49, 22.49], [-8.33, 8.85, 23.35], [-3.41, 15.25, 24.05], [-1.23, 10.53, 24.17], [-1.03, 13.5, 24.37], [-5.98, 7.48, 25.5], [1.18, 3.01, 7.01], [1.18, 8.67, 7.26], [1.18, 5.86, 8.51], [-5.89, 10.64, 8.23], [-5.89, 13.59, 9.31], [3.53, 7.83, 10.04], [-8.24, 11.0, 10.59], [1.18, 5.38, 11.55], [1.18, 8.3, 12.34], [-5.88, 13.01, 12.36], [-5.88, 10.07, 13.18], [-5.88, 15.75, 14.07], [1.18, 3.1, 14.53], [1.18, 8.77, 15.43], [1.18, 5.83, 16.25], [-5.88, 10.54, 16.27], [-5.88, 13.48, 17.09], [3.53, 7.81, 17.98], [-8.24, 11.04, 18.45], [1.18, 5.36, 19.34], [1.18, 8.3, 20.16], [-5.88, 13.01, 20.18], [-5.93, 10.09, 20.98], [-5.85, 15.73, 21.93], [1.29, 3.08, 22.49], [1.15, 8.69, 23.26], [1.21, 5.8, 24.06], [-5.92, 10.6, 24.1], [-5.83, 13.97, 25.5], [1.17, 10.67, 26.0], [1.18, 12.43, 7.01], [-3.53, 8.67, 7.26], [-3.53, 5.86, 8.51], [-1.18, 1.21, 8.23], [-1.18, 4.16, 9.31], [-1.17, 7.83, 10.04], [1.18, 11.0, 10.59], [-3.53, 5.38, 11.55], [-3.53, 8.3, 12.34], [-1.18, 3.59, 12.36], [3.53, 10.07, 13.18], [-1.18, 6.33, 14.07], [1.18, 12.52, 14.53], [-3.53, 8.77, 15.43], [-3.53, 5.83, 16.25], [3.53, 10.54, 16.27], [-1.18, 4.06, 17.09], [-1.18, 7.81, 17.98], [1.18, 11.04, 18.45], [-3.53, 5.36, 19.34], [-3.53, 8.3, 20.16], [-1.18, 3.59, 20.18], [3.54, 10.06, 20.98], [-1.16, 6.31, 21.97], [1.41, 12.53, 22.35], [-3.63, 8.85, 23.14], [-3.45, 5.98, 24.33], [3.41, 10.62, 24.04], [-0.95, 3.99, 25.13], [-2.33, 8.45, 26.11], [-3.74, 10.36, 48.23], [-6.2, 10.56, 48.99], [-6.83, 11.83, 46.79], [-5.66, 14.21, 46.61], [-3.54, 9.97, 44.48], [-6.14, 10.47, 44.57], [-6.82, 11.82, 42.4], [-5.65, 14.2, 42.4], [-3.52, 9.94, 40.26], [-6.12, 10.43, 40.26], [-6.82, 11.82, 38.12], [-5.65, 14.2, 38.12], [-3.52, 9.94, 35.98], [-6.12, 10.43, 35.98], [-6.82, 11.82, 33.84], [-5.65, 14.2, 33.84], [-3.56, 10.04, 31.81], [-6.16, 10.45, 31.67], [-6.83, 11.9, 29.53], [-5.6, 14.22, 29.68], [-3.57, 10.02, 27.85], [-6.1, 10.59, 27.38], [2.85, 6.59, 48.23], [0.39, 6.79, 48.99], [-0.24, 8.07, 46.79], [0.93, 10.44, 46.61], [3.05, 6.21, 44.48], [0.45, 6.7, 44.57], [-0.23, 8.05, 42.4], [0.94, 10.43, 42.4], [3.07, 6.17, 40.26], [0.47, 6.66, 40.26], [-0.23, 8.05, 38.12], [0.94, 10.43, 38.12], [3.07, 6.17, 35.98], [0.47, 6.66, 35.98], [-0.23, 8.05, 33.84], [0.94, 10.43, 33.84], [3.05, 6.25, 31.77], [0.45, 6.66, 31.65], [-0.18, 8.07, 29.44], [0.98, 10.43, 29.64], [3.08, 6.31, 27.73], [0.56, 6.75, 27.25], [0.02, 12.25, 48.23], [-2.43, 12.45, 48.99], [-3.06, 13.72, 46.79], [-6.6, 6.67, 46.61], [0.22, 11.86, 44.48], [-2.38, 12.35, 44.57], [-3.05, 13.7, 42.4], [-6.59, 6.66, 42.4], [0.24, 11.82, 40.26], [-2.36, 12.31, 40.26], [-3.05, 13.7, 38.12], [-6.59, 6.66, 38.12], [0.24, 11.82, 35.98], [-2.36, 12.31, 35.98], [-3.05, 13.7, 33.84], [-6.59, 6.66, 33.84], [0.25, 11.84, 31.75], [-2.34, 12.36, 31.68], [-3.03, 13.63, 29.44], [-1.97, 16.07, 29.62], [0.07, 12.14, 27.85], [-2.47, 12.31, 27.26], [-7.51, 8.48, 48.23], [4.16, 8.68, 48.99], [3.53, 9.95, 46.79], [-0.01, 2.9, 46.61], [-7.31, 8.09, 44.48], [4.21, 8.58, 44.57], [3.54, 9.94, 42.4], [-0.0, 2.89, 42.4], [-7.29, 8.05, 40.26], [4.23, 8.54, 40.26], [3.54, 9.94, 38.12], [-0.0, 2.89, 38.12], [-7.29, 8.05, 35.98], [4.23, 8.54, 35.98], [3.54, 9.94, 33.84], [-0.0, 2.89, 33.84], [-7.36, 8.08, 31.75], [4.19, 8.63, 31.6], [3.54, 9.86, 29.27], [-0.03, 2.86, 29.5], [-7.3, 8.3, 27.7], [-5.13, 17.97, 27.05], [-0.92, 4.71, 48.23], [-3.37, 4.91, 48.99], [-4.0, 6.18, 46.79], [-2.84, 8.55, 46.61], [-0.72, 4.32, 44.48], [-3.32, 4.81, 44.57], [-3.99, 6.17, 42.4], [-2.83, 8.54, 42.4], [-0.7, 4.28, 40.26], [-3.3, 4.77, 40.26], [-3.99, 6.17, 38.12], [-2.83, 8.54, 38.12], [-0.7, 4.28, 35.98], [-3.3, 4.77, 35.98], [-3.99, 6.17, 33.84], [-2.83, 8.54, 33.84], [-0.68, 4.26, 31.69], [-3.28, 4.77, 31.72], [-4.08, 6.27, 29.67], [-2.76, 8.53, 29.81], [-0.9, 4.67, 27.84], [-3.45, 5.0, 27.5]], "largest_force_eV_per_A": 0.035}, "notes_on_the_results": {"warnings": ["The joined cell has rearranged, moving an atom of Cl in BaCl₂ by 3.7 Å, and another search could end elsewhere."]}, "run_times": ["structure search with the learned potential PET-MAD and D3 (200 atoms): 522 s on 16 vCPUs (AMD EPYC).", "r²SCAN+rVV10 potentials and edges of a bulk crystal in our DFT code, 2 runs (2 to 12 atoms): 4 to 6 s each on 16 vCPUs (AMD EPYC, Intel Xeon).", "HSE06 band edges of a bulk crystal in our DFT code, 2 runs (2 to 12 atoms): 7 to 11 s each on 16 vCPUs (AMD EPYC, Intel Xeon).", "r²SCAN+rVV10 relaxation of a slab in our DFT code, 3 runs (90 to 200 atoms): 31 to 1,092 s each on 16 vCPUs (AMD EPYC, Intel Xeon).", "r²SCAN+rVV10 single point of a slab in our DFT code, 3 runs (90 to 200 atoms): 23 to 335 s each on 16 vCPUs (AMD EPYC, Intel Xeon)."]}